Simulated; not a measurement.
{"series": "Local modes of Bi_Si–N_i in silicon, by charge", "what_changes": "the charge", "about": "These values are gathered from the members' own records, and the series may have further members that aren't given here. A pair of members is compared in the methods that have both. The methods disagree on it if two put it in opposite orders, each by more than any stated margin, and it's otherwise too close to tell if one is within that margin. Signs are counted likewise. A percentage is null where the mean size is within the margin. Agreement between methods doesn't show that they're right.", "quantities": [{"quantity": "the harmonic wavenumber of the highest local vibrational mode of the defect's light atoms and their neighbours, in cm⁻¹", "methods_and_checks": ["Plane-wave PAW DFT in VASP, by finite displacements, in cells of 64 to 224 sites. Each method relaxes the defect itself, on one fixed lattice. A mode counts as local only outside the host's phonon bands, so a defect with none may still vibrate faster than one whose mode lies in a gap between them. Another method's value is for the mode that is highest in r²SCAN, though it may not be that method's own highest. It's r²SCAN's value times their ratio, which may be from a smaller cell or fewer k-points. A small v is a vacancy. For modes of heavier atoms, r²SCAN passed a check against 45 measured lines in semiconductors, with none in an oxide. It found no mode for one. Its harmonic values of the rest were 2.0% off on average and 9% at worst, and its changes between defects in one host were 8% off, with the right sign in 269 of the 270 that were over 3%. HSE06 was about 2% off, and PBEsol and RPBE 3 to 4% too low."], "members": [{"member": "0", "note": "In r²SCAN it lies 97% above the host's phonon bands. The light atom with the largest share is N (80%), which is nearest to Si at 1.71 Å and Si at 1.74 Å.", "r²SCAN": 1022.0, "HSE06": 1040.0, "PBEsol": 995.0, "RPBE": 991.0}, {"member": "+1", "note": "In r²SCAN it lies 83% above the host's phonon bands. The light atom with the largest share is N (78%), which is nearest to Si at 1.73 Å and Si at 1.74 Å.", "r²SCAN": 950.0, "HSE06": 957.0, "PBEsol": 928.0, "RPBE": 926.0}, {"member": "+2", "note": "In r²SCAN it lies 70% above the host's phonon bands. The light atom with the largest share is N (76%), which is nearest to Si at 1.71 Å and Si at 1.74 Å.", "r²SCAN": 882.0, "HSE06": 887.0, "PBEsol": 882.0, "RPBE": 873.0}], "agreement": {"margin": 10.0, "all methods": {"on_each_member's_sign": {"agree": 3, "disagree": 0}, "on_each_pair's_order": {"agree": 3, "disagree": 0}}, "HSE06 against r²SCAN": {"on_each_member's_sign": {"agree": 3, "disagree": 0}, "on_each_pair's_order": {"agree": 3, "disagree": 0}, "mean_difference": 10.0, "mean_absolute_difference_as_percent_of_the_mean_size": 1.1, "mean_absolute_difference_in_changes_between_members_as_percent_of_their_mean_size": 9.3}, "PBEsol against r²SCAN": {"on_each_member's_sign": {"agree": 3, "disagree": 0}, "on_each_pair's_order": {"agree": 3, "disagree": 0}, "mean_difference": -16.3, "mean_absolute_difference_as_percent_of_the_mean_size": 1.7, "mean_absolute_difference_in_changes_between_members_as_percent_of_their_mean_size": 19.3}, "RPBE against r²SCAN": {"on_each_member's_sign": {"agree": 3, "disagree": 0}, "on_each_pair's_order": {"agree": 3, "disagree": 0}, "mean_difference": -21.3, "mean_absolute_difference_as_percent_of_the_mean_size": 2.2, "mean_absolute_difference_in_changes_between_members_as_percent_of_their_mean_size": 15.7}}}]}